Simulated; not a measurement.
{"subject": "Segregation of O to the Σ3 (112)[1-10] symmetric tilt boundary of Cu (fcc)", "series": ["Guests at the Σ3 (112)[1-10] symmetric tilt boundary of Cu (fcc), in which the guest changes", "O at the grain boundaries of Cu (fcc), in which the boundary changes", "O at the Σ3 (112)[1-10] symmetric tilt boundary of fcc metals, in which the host changes"], "method": "Plane-wave PAW r²SCAN, at a cutoff of 540 eV, with no spin–orbit coupling, zero-point energy or entropy. The periodic cell has 232 sites and one guest for every 0.63 nm² of the boundary, 8.0 Å from its images. Its size is fixed, and its second boundary, whose atoms are held, is 21.3 Å away. The learned potential PET-MAD proposed forms at the boundary from 68 starts. r²SCAN relaxed 7 of those forms, mostly the likeliest to be lowest. The perfect crystal, in a cell of 108 sites, was searched likewise. The starts had the guest both on sites and in holes, and an atom that it replaces goes to the perfect crystal. A guest beside a vacancy wasn't tried, and a large one may lie lower there. Relaxations ran to 0.015 eV/Å, looser than the program's default, on 6 k-points with a Gaussian smearing of 0.25 eV. Each energy is a single point on 21 k-points, at a smearing of 0.15 eV, with a search for lower electronic states, extrapolated to no smearing. In those the program solves a few k-points and interpolates to the rest, which isn't its default, and the search's trials take a coarser mesh. The other cells' meshes are about as dense. The other methods are such single points on r²SCAN's lowest structures, scaled to their own volume of Cu: PBEsol (510 eV, lengths × 0.9964) and RPBE (510 eV, lengths × 1.0269). Neighbours are an element's atoms up to 1.25 times as far as its nearest. A segregation energy is a form's energy less that of the guest's lowest form in the perfect crystal, so a negative one means that the boundary binds it. Whether the guest would dissolve or precipitate isn't tested.", "known_errors": "In our tests on 14 cases in metals, twice the area moved the lowest segregation energy by 0.04 eV on average (6% of the mean size, and at most 0.20 eV), and the change in the work of separation by 0.05 eV on average (5% of the mean size, and at most 0.39 eV). Harder searches on other potentials found a form over 0.05 eV lower, in the bulk or at the boundary, in none of 40 random cases, and on the faces in 1 of 40.", "lab_check": "This sort missed its lab check, of segregation energies in metals. Differences between guests' enthalpies in one metal were off by 0.43 eV, or 139% of their measured size. The median of three of our higher-energy boundaries stood for a polycrystal. Ours is the lowest site's energy at 0 K, while a measurement is made hot, and averages over many sites.", "clean_boundary": {"method": "r²SCAN", "crystal": "fcc", "sigma": 3, "disorientation_deg": 60.0, "energy_J_m2": 0.657, "excess_volume_A": 0.1, "work_of_separation_J_m2": 2.94, "roomiest_hole_radius_A": 1.91, "roomiest_hole_radius_in_the_bulk_A": 1.79, "repeat_in_coincidence_cells": 1, "found_by": "A search of 1,000 trials on interatomic potentials, ranked by the learned PET-MAD, varied the grains' slide, the boundary's number of atoms and its repeat, at the crystal's composition. r²SCAN relaxed the lowest candidates, and this is the lowest of those that ended soundly, or the simplest that ties with it."}, "in_the_perfect_crystal": [{"form": "interstitial", "r²SCAN": {"nearest_site_of_the_clean_cell_A": 1.79, "guest_to_neighbours_A": {"Cu": [1.96, 1.96, 1.96, 1.96, 1.97, 1.97]}, "guest_Voronoi_volume_A3": 7.6, "largest_move_of_the_host_A": 0.18, "guest_Bader_charge_e": -1.17}}, {"form": "in place of Cu", "r²SCAN": {"site_without_the_guest": {"neighbours": "12 Cu at a mean 2.53 Å", "Voronoi_volume_A3": 11.4}, "guest_off_that_site_A": 0.98, "guest_to_neighbours_A": {"Cu": [2.0, 2.0, 2.0, 2.01]}, "guest_Voronoi_volume_A3": 10.8, "largest_move_of_the_host_A": 0.07, "guest_Bader_charge_e": -1.06, "above_the_lowest_eV": 0.28}}], "at_the_boundary": [{"form": "interstitial, 0.5 Å from the plane", "such_places_per_nm2": 6.39, "r²SCAN": {"nearest_site_of_the_clean_cell_A": 1.37, "guest_to_neighbours_A": {"Cu": [1.95, 1.95, 1.95, 1.97, 2.0]}, "guest_Voronoi_volume_A3": 9.3, "largest_move_of_the_host_A": 0.6, "guest_Bader_charge_e": -1.11, "segregation_energy_eV": -0.76}}, {"form": "interstitial, on the plane", "such_places_per_nm2": 6.39, "r²SCAN": {"nearest_site_of_the_clean_cell_A": 1.63, "guest_to_neighbours_A": {"Cu": [1.95, 1.98, 1.98, 2.02, 2.02, 2.4]}, "guest_Voronoi_volume_A3": 8.8, "largest_move_of_the_host_A": 0.48, "guest_Bader_charge_e": -1.12, "segregation_energy_eV": -0.67}}, {"form": "interstitial, on the plane", "such_places_per_nm2": 6.39, "r²SCAN": {"nearest_site_of_the_clean_cell_A": 1.68, "guest_to_neighbours_A": {"Cu": [2.01, 2.01, 2.01, 2.04, 2.05, 2.05]}, "guest_Voronoi_volume_A3": 8.6, "largest_move_of_the_host_A": 0.48, "guest_Bader_charge_e": -1.13, "segregation_energy_eV": -0.59}}, {"form": "interstitial, 1.7 Å from the plane", "such_places_per_nm2": 6.39, "r²SCAN": {"nearest_site_of_the_clean_cell_A": 1.51, "guest_to_neighbours_A": {"Cu": [1.94, 1.94, 1.94, 2.01, 2.08]}, "guest_Voronoi_volume_A3": 9.3, "largest_move_of_the_host_A": 0.46, "guest_Bader_charge_e": -1.11, "segregation_energy_eV": -0.54}}, {"form": "interstitial, 2.4 Å from the plane", "such_places_per_nm2": 6.39, "r²SCAN": {"nearest_site_of_the_clean_cell_A": 1.55, "guest_to_neighbours_A": {"Cu": [1.94, 1.97, 1.97, 1.99, 1.99, 2.37]}, "guest_Voronoi_volume_A3": 8.6, "largest_move_of_the_host_A": 0.42, "guest_Bader_charge_e": -1.14, "segregation_energy_eV": -0.5}}, {"form": "interstitial, 2.1 Å from the plane", "such_places_per_nm2": 6.39, "r²SCAN": {"nearest_site_of_the_clean_cell_A": 1.47, "guest_to_neighbours_A": {"Cu": [1.93, 1.95, 2.0, 2.0, 2.14, 2.14]}, "guest_Voronoi_volume_A3": 8.5, "largest_move_of_the_host_A": 0.46, "guest_Bader_charge_e": -1.13, "segregation_energy_eV": -0.44}}], "lowest_form": {"segregation_energy_eV": {"r²SCAN": -0.76, "PBEsol": -0.77, "RPBE": -0.66}, "agreement": "The methods agree on the sign. In r²SCAN, PBEsol and RPBE the boundary binds the guest. They span 0.11 eV, or 14% of the largest."}, "cohesion": {"method": "The cell is parted at the weakest cut that was found for the clean boundary (others may be as weak) by 13 Å of vacuum, with a dipole correction, and relaxed. The change in the work of separation is the guest's energy on the faces less that in its lowest form at the boundary (Rice and Wang's measure), so a positive one strengthens it and a negative one embrittles it. This is ideal brittle parting, with no plasticity, and it matters only as far as the guest gathers there. r²SCAN relaxed 3 of the potential's forms on the faces.", "lab_check": "This sort passed its lab check, of the sign of a guest's effect on cohesion in metals. Most of those measurements are loose, and the size of the change is unchecked.", "with_the_guest_in_its_lowest_form_on_or_just_under_either_face": {"form": "added, 1.0 Å beyond the outermost plane of a face", "r²SCAN": {"guest_to_neighbours_A": {"Cu": [1.85, 1.85, 1.92]}, "largest_move_of_the_host_A": 0.2, "guest_Bader_charge_e": -1.02, "change_in_work_function_eV": 0.51, "segregation_energy_eV": -2.04}, "change_in_work_of_separation_eV_per_guest": {"r²SCAN": -1.27, "PBEsol": -1.41, "RPBE": -1.31}, "at_this_coverage": {"r²SCAN": {"J_m2": -0.32, "percent_of_the_clean_work": -11.1}}, "agreement": "The methods agree on the sign. In r²SCAN, PBEsol and RPBE it lowers the work of separation of the boundary. They span 0.14 eV, or 10% of the largest."}, "with_the_guest_left_where_that_cut_finds_it": {"form": "added, 0.2 Å beyond the outermost plane of a face", "r²SCAN": {"guest_to_neighbours_A": {"Cu": [1.92, 1.92, 2.06, 2.06]}, "largest_move_of_the_host_A": 0.11, "guest_Bader_charge_e": -1.07, "change_in_work_function_eV": 0.14, "segregation_energy_eV": -1.97}, "change_in_work_of_separation_eV_per_guest": {"r²SCAN": -1.21, "PBEsol": -1.32, "RPBE": -1.14}, "at_this_coverage": {"r²SCAN": {"J_m2": -0.31, "percent_of_the_clean_work": -10.5}}, "agreement": "The methods agree on the sign. In r²SCAN, PBEsol and RPBE it lowers the work of this parting, which isn't the easiest. They span 0.18 eV, or 14% of the largest."}}, "structure": {"about": "The lowest form at the boundary, relaxed in r²SCAN, in Å, from the guest outwards. The boundary is normal to z.", "cell": [[5.057, 6.193, 0.0], [-5.057, 6.193, 0.0], [0.0, 0.0, 42.538]], "atoms": "O 0.00 0.00 0.00; Cu 0.00 -0.37 1.91; Cu 1.38 0.35 -1.33; Cu -1.38 0.35 -1.33; Cu 0.00 1.94 0.37; Cu 0.00 -1.89 -0.67; Cu 1.28 -2.41 1.34; Cu -1.28 -2.41 1.34; Cu 2.56 -0.31 1.67; Cu -2.57 -0.31 1.66; Cu 0.00 2.39 -2.09; Cu -2.54 -1.80 -0.64; Cu 2.54 -1.80 -0.64; Cu 2.56 1.88 0.36; Cu -2.56 1.89 0.35; Cu 1.28 1.67 2.59; Cu -1.29 1.67 2.59; Cu 0.00 0.32 -3.50; Cu 1.27 -1.74 -2.81; Cu -1.27 -1.74 -2.81; Cu -3.82 0.30 -1.15; Cu 3.82 0.30 -1.16; Cu 2.55 2.39 -2.06; Cu -2.55 2.39 -2.06; Cu -1.26 3.80 1.33; Cu 1.26 3.80 1.33; Cu 0.00 -2.47 3.42; Cu -1.29 -0.41 4.00; Cu 1.28 -0.41 4.00; Cu 0.00 -4.27 0.33; Cu -2.55 0.33 -3.47; Cu 2.55 0.33 -3.47; Cu 0.00 -3.84 -2.08; Cu 0.00 4.38 -0.65; Cu 2.53 -2.47 3.41; Cu -2.53 -2.47 3.41; Cu -1.27 2.39 -4.24; Cu 1.27 2.39 -4.24; Cu 0.00 3.71 3.40; Cu 0.00 1.62 4.77; Cu 0.00 -1.73 -4.98; Cu 1.25 -4.54 2.57; Cu -1.25 -4.54 2.57; Cu -1.27 4.46 -2.78; Cu 1.27 4.46 -2.78; Cu -3.81 -0.41 3.93; Cu 3.81 -0.41 3.93; Cu -2.54 1.63 4.77; Cu 2.54 1.63 4.77; Cu -1.27 0.33 -5.68; Cu 1.27 0.33 -5.68; Cu -2.53 -1.73 -4.96; Cu 2.54 -1.73 -4.96; Cu -1.26 -3.80 -4.26; Cu 1.26 -3.80 -4.26; Cu 0.00 5.93 1.48; Cu -1.26 -2.51 5.55; Cu 1.27 -2.51 5.55; Cu 0.00 -0.45 6.20; Cu 0.00 -4.57 4.77; Cu 0.00 4.46 -4.95; Cu -2.54 -0.45 6.19; Cu 2.54 -0.45 6.19; Cu -1.26 3.69 5.53; Cu 1.27 3.69 5.53; Cu 0.00 -5.87 -3.45; Cu -3.79 0.33 -5.67; Cu 3.80 0.33 -5.67; Cu 0.00 2.40 -6.41; Cu -1.26 1.60 6.95; Cu 1.27 1.60 6.95; Cu -2.52 2.40 -6.42; Cu 2.53 2.40 -6.42; Cu -1.26 -1.73 -7.14; Cu 1.27 -1.73 -7.14; Cu 0.00 -3.80 -6.43; Cu 0.00 0.33 -7.86; Cu 0.00 -2.53 7.70; Cu -2.53 0.34 -7.86; Cu 2.54 0.34 -7.86; Cu -1.26 -4.59 6.96; Cu 1.26 -4.59 6.96; Cu 0.00 5.75 6.18; Cu -2.53 -2.53 7.69; Cu 2.53 -2.53 7.69; Cu -1.26 -0.47 8.39; Cu 1.27 -0.47 8.39; Cu -1.26 4.46 -7.14; Cu 0.00 3.67 7.68; Cu 1.26 4.46 -7.14; Cu -1.26 2.40 -8.60; Cu 1.27 2.40 -8.60; Cu -3.79 -0.47 8.39; Cu 3.80 -0.47 8.39; Cu 0.01 1.59 9.13; Cu 0.01 -1.73 -9.32; Cu -1.26 -3.79 -8.61; Cu 1.27 -3.79 -8.61; Cu -2.52 1.59 9.13; Cu 2.53 1.59 9.13; Cu 0.00 -5.86 -7.86; Cu -2.52 -1.73 -9.32; Cu 2.54 -1.73 -9.32; Cu -1.26 0.34 -10.04; Cu 1.27 0.34 -10.04; Cu 0.01 -4.61 9.14; Cu -1.26 -2.55 9.86; Cu 1.27 -2.55 9.86; Cu 0.01 4.46 -9.32; Cu 0.01 -0.49 10.57; Cu -1.26 3.64 9.86; Cu 1.27 3.64 9.86; Cu -3.79 0.34 -10.05; Cu 3.80 0.34 -10.05; Cu -2.52 -0.49 10.57; Cu 2.54 -0.49 10.57; Cu 0.01 2.40 -10.79; Cu -2.52 2.40 -10.80; Cu 2.53 2.40 -10.80; Cu 0.01 -3.79 -10.79; Cu -1.26 1.57 11.31; Cu 1.27 1.57 11.31; Cu -1.26 -1.73 -11.49; Cu 1.27 -1.73 -11.49; Cu 0.01 5.70 10.57; Cu 0.01 0.34 -12.22; Cu -1.26 -4.63 11.31; Cu 1.27 -4.63 11.31; Cu 0.01 -2.57 12.04; Cu -1.26 4.46 -11.49; Cu 1.27 4.46 -11.49; Cu -2.52 0.34 -12.22; Cu 2.54 0.34 -12.22; Cu -2.52 -2.57 12.04; Cu 2.54 -2.57 12.04; Cu 0.01 3.62 12.04; Cu -1.26 -0.51 12.75; Cu 1.27 -0.51 12.75; Cu -1.25 2.40 -13.00; Cu 1.27 2.40 -13.00; Cu -3.78 -0.51 12.75; Cu 3.80 -0.51 12.75; Cu 0.01 -5.85 -12.23; Cu 0.01 1.55 13.50; Cu -1.25 -3.79 -13.00; Cu 1.27 -3.79 -13.00; Cu 0.01 -1.73 -13.64; Cu -2.52 1.55 13.50; Cu 2.54 1.55 13.50; Cu -2.52 -1.73 -13.65; Cu 2.54 -1.73 -13.65; Cu 0.01 -4.65 13.50; Cu 0.01 4.46 -13.65; Cu -1.25 0.35 -14.40; Cu 1.28 0.35 -14.40; Cu -1.26 -2.59 14.21; Cu 1.27 -2.59 14.21; Cu -1.25 3.60 14.21; Cu 1.27 3.60 14.21; Cu -3.78 0.35 -14.40; Cu 3.80 0.35 -14.40; Cu 0.01 -0.53 14.92; Cu -2.52 -0.53 14.92; Cu 2.54 -0.53 14.92; Cu 0.01 2.39 -15.24; Cu -2.52 2.39 -15.23; Cu 2.54 2.39 -15.23; Cu 0.01 -3.81 -15.24; Cu -1.25 1.53 15.69; Cu 1.27 1.53 15.69; Cu -1.25 -1.74 -15.77; Cu 1.28 -1.74 -15.77; Cu 0.01 5.66 14.92; Cu -3.78 1.53 15.69; Cu 3.80 1.53 15.69; Cu -1.25 4.45 -15.77; Cu 1.28 4.45 -15.77; Cu 0.01 0.32 -16.58; Cu 0.01 -2.61 16.38; Cu 0.01 3.58 16.38; Cu -2.51 0.32 -16.58; Cu -2.52 -2.61 16.38; Cu 2.54 0.32 -16.58; Cu 2.54 -2.61 16.38; Cu -1.25 -0.55 17.09; Cu 1.28 -0.55 17.09; Cu -3.78 -0.55 17.09; Cu 3.80 -0.55 17.09; Cu 0.01 -5.87 -16.58; Cu -1.25 2.29 -17.54; Cu 1.28 2.29 -17.55; Cu 0.01 -1.81 -17.83; Cu 0.01 1.50 17.91; Cu -1.25 -3.90 -17.55; Cu 1.28 -3.90 -17.54; Cu -2.51 -1.81 -17.83; Cu 2.54 -1.81 -17.83; Cu -2.52 1.50 17.91; Cu 2.54 1.50 17.91; Cu 0.01 4.38 -17.84; Cu 0.01 -4.69 17.91; Cu -1.25 -2.64 18.53; Cu 1.28 -2.64 18.53; Cu -1.25 0.14 -18.76; Cu 1.28 0.14 -18.76; Cu -1.25 3.55 18.53; Cu 1.28 3.55 18.53; Cu -3.78 0.14 -18.76; Cu 3.81 0.14 -18.76; Cu 0.01 -0.57 19.24; Cu -2.51 -0.57 19.24; Cu 2.54 -0.57 19.24; Cu 0.01 1.97 -19.91; Cu -1.25 -2.12 -19.86; Cu 1.28 -2.12 -19.86; Cu 0.01 5.62 19.24; Cu -2.52 1.97 -19.91; Cu 2.54 1.97 -19.91; Cu -1.25 1.45 20.20; Cu 1.28 1.45 20.20; Cu -1.25 4.07 -19.86; Cu 1.28 4.07 -19.86; Cu 0.01 -4.23 -19.91; Cu -3.78 1.45 20.20; Cu 3.80 1.45 20.20; Cu 0.01 -2.62 20.64; Cu 0.01 -0.26 -20.92; Cu 0.01 3.57 20.64; Cu -2.52 -2.62 20.64; Cu 2.54 -2.62 20.64; Cu -2.52 -0.26 -20.92; Cu 2.54 -0.26 -20.92; Cu 0.01 5.94 -20.92"}, "run_times": ["relaxations with the learned potential PET-MAD, which propose the guest's sites, 3 runs (108 to 232 atoms): 90 to 703 s each on 16 vCPUs (AMD EPYC).", "r²SCAN relaxation, 4 runs (108 to 109 atoms): 102 to 119 s each on 8 vCPUs (AMD EPYC).", "r²SCAN single point, with a search for lower electronic states, in the DFT code, 12 runs (108 to 233 atoms): 39 to 205 s each on one H200.", "PBEsol stresses of the perfect crystal, for its lattice, in the DFT code (1 atoms): 4 s on 16 vCPUs (AMD EPYC).", "PBEsol single point, with a search for lower electronic states, in the DFT code, 7 runs (108 to 233 atoms): 24 to 82 s each on one H200.", "RPBE stresses of the perfect crystal, for its lattice, in the DFT code (1 atoms): 5 s on 16 vCPUs (AMD EPYC).", "RPBE single point, with a search for lower electronic states, in the DFT code, 7 runs (108 to 233 atoms): 30 to 83 s each on one H200.", "r²SCAN relaxation, 8 runs (232 to 233 atoms): 22 to 43 s each on one H200.", "r²SCAN relaxation, 10 runs (232 to 233 atoms): 358 to 733 s each on 32 vCPUs (AMD EPYC, Intel Xeon).", "r²SCAN single point, with a search for lower electronic states, in the DFT code (232 atoms): 1,853 s on 32 vCPUs (AMD EPYC)."]}